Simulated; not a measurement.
{"formula": "Ra2HIO6", "space_group": "Cm", "property": "orbital make-up of the electronic states", "method": {"name": "r²SCAN, with Löwdin's projections of the states", "program": "our DFT code", "known_error": "In our tests on 61 crystals, our DFT code and VASP agreed within 0.05 eV on a centre and 1 point on a share nine times in ten, but another choice of orbitals often changes a share by 10 to 60% of itself, and typically moves a centre by 0.1 eV, or by 0.3 for an early metal's d and 0.7 for a metal's p."}, "notes": ["Our DFT code projects the states on free atoms' orbitals, made orthogonal by Löwdin's method, and our own script averages over energy, so counts and shares are approximate.", "A shell's centre is the mean energy of the middle 80% of its filled states, over all its element's atoms, and its marks are the means around their 10% and 90% points. Its count includes its share of the bonds, so a formally empty shell has one too.", "What a shell has below the lowest energy that is counted, as in the 2s bands of N, O and F, is left out, so its count can be short.", "Energies are from the valence-band top, and states are counted down to −12 eV. A shell may have gaps between its marks, so its centre is a mean and needn't be a level. Weight in a distant band can pull a mark far out, and the centre too.", "The shares of the highest filled and the lowest empty state are means over any states that are degenerate with them. Those within 0.3 eV can differ, since a flatter band nearby can outweigh that state.", "The empty d shell of Ra is projected on for the shares, and not for the counts.", "The d shell of Ra is wide enough to take in part of the neighbours' states, so its weight in the filled states can be too high.", "These states are calculated without spin–orbit coupling, which would split I 5p.", "The remaining notes are on the crystal's structure and ground state.", "Nearly all the compounds of Ra from which the hull is built are copies of like elements' compounds, so a missing competing phase is likelier than usual.", "The gap in r²SCAN is typically 20 to 30% too narrow, by our tests."], "caution": "Some of these results are doubtful; see the notes after them.", "structure": {"cell": {"a": 8.182, "b": 8.986, "c": 5.754, "beta": 131.52}, "sites": [["Ra", "4b", 0, 0.2371, 0], ["H", "2a", 0.2299, 0, 0.6191], ["I", "2a", 0.4989, 0, 0.4927], ["O", "2a", 0.2125, 0, 0.4351], ["O", "2a", 0.2885, 0, 0.0565], ["O", "2a", 0.6596, 0, 0.9172], ["O", "2a", 0.7366, 0, 0.5243], ["O", "4b", 0.4806, 0.2079, 0.4866]], "relaxed_in": "r²SCAN", "starting_structure": "a guess, made by putting other elements into another crystal's structure, with its cell estimated from like compounds, by learned potentials and a fit to DFT's volumes"}, "values": {"filled_shells": {"H 1s": {"electrons_per_atom": 0.3, "centre_eV": -6.31, "lower_mark_eV": -9.6, "upper_mark_eV": -3.9}, "I 5p": {"electrons_per_atom": 1.5, "centre_eV": -5.45, "lower_mark_eV": -7.1, "upper_mark_eV": -4.5}, "O 2p": {"electrons_per_atom": 5.1, "centre_eV": -1.95, "lower_mark_eV": -5.9, "upper_mark_eV": -0.3}}, "shares_within_0.3_eV_of_the_valence_band_top_percent": {"O 2p": 96, "Ra 6d": 2, "the rest": 2}, "shares_within_0.3_eV_of_the_conduction_band_bottom_percent": {"O 2p": 47, "H 1s": 3, "I 5p": 2, "Ra 6d": 1, "the rest": 47}, "shares_of_the_highest_filled_state_percent": {"O 2p": 98, "the rest": 1}, "shares_of_the_lowest_empty_state_percent": {"O 2p": 44, "H 1s": 3, "I 5p": 2, "the rest": 51}}, "ground_state": {"method": "r²SCAN", "program": "our DFT code", "energy_above_hull_meV_per_atom": 0, "magnetic_order": "none"}, "notes_on_the_results": {"notes": ["The rest of the states lies in shells that aren't named, such as most elements' outer s, or in no orbital, as between the atoms. At the conduction-band bottom it is so large that the named shells are a poor description. Most metals' empty p shells aren't projected on, so their neighbours' counts and shares take in part of that weight."]}, "run_times": {"this_property": ["Our DFT code, r²SCAN single point with density of states, 2 runs (10 atoms, 150 k-points, 1,573-point k-mesh for the density of states): 49 to 73 s each on 16 vCPUs (Intel Xeon).", "Of these, the runs added for the analysis of the shells (methods run: r²SCAN) used 19 vCPU-minutes.", "Of these, the runs added for the analysis of the band edges (methods run: r²SCAN) used 13 vCPU-minutes.", "A calculation may also rest on runs that weren't added for it."]}}